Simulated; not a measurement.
{"formula": "Ba6Tc2ON6", "space_group": "R-3", "property": "a calculation that gave no result", "of": {"calculation": "magnetocrystalline anisotropy", "settings": {"functional": "r2SCAN", "self-consistent": false}}, "method": {"name": "magnetocrystalline anisotropy, for the crystal as relaxed in r²SCAN", "program": "dft"}, "notes": ["The remaining notes are on the crystal's structure and ground state.", "r²SCAN can give a metal moments that are too large, or that the real one lacks, and can choose the wrong order."], "caution": "The crystal's structure or ground state is in some doubt; see the notes after the results.", "structure": {"cell": {"a": 8.12, "c": 17.305}, "sites": [["Ba", "18f", 0.0162, 0.4296, 0.7489], ["Tc", "6c", 0, 0, 0.2509], ["O", "3a", 0, 0, 0], ["N", "18f", 0.0052, 0.2246, 0.2481]], "relaxed_in": "r²SCAN", "starting_structure": "a guess, made by putting other elements into another crystal's structure, and relaxing or resizing it with learned potentials"}, "ground_state": {"method": "r²SCAN", "program": "dft", "energy_above_hull_meV_per_atom": 3, "magnetic_order": "ferromagnetic"}, "notes_on_the_results": {"notes": ["The anisotropy is not settled, since the spins' response to spin–orbit coupling could not be solved.", "The remaining notes are on the crystal's structure and ground state.", "A distortion to a lower symmetry strains the crystal by up to 0.3% and shifts atoms by up to 0.02 Å, which is averaged out in the structure that is given.", "The ground state's Fermi level lies about 0.9 eV above a gap of about 0.8 eV, with 2 electrons between them for every 15 atoms."]}, "run_times": {"this_calculation": ["r²SCAN single point with force-theorem magnetic anisotropy, stopped by an error (15 atoms, 5×5×5 k-mesh, spin-polarised): 54 s on 16 vCPUs (AMD EPYC)."]}}